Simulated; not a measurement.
{"property": "segregation of a dopant, solute or vacancy to a planar fault", "host": "Ru", "host_structure": "hcp", "fault": "top of the slip by 1/3[-1 2 -1 0] on (1 0 -1 0)", "guest": "Ni on a site of Ru", "series": ["Guests on sites of Ru at the top of the slip by 1/3[-1 2 -1 0] on (1 0 -1 0) in hcp Ru"], "definition": "A segregation energy is that of the cell with the guest at a site, less that with it at the reference, 10.2 Å from the fault's middle. A negative one means that the fault binds the guest. The crystal has slipped by 0.40 of the vector, where its energy is highest, so a negative one lowers the barrier to slip.", "method": "r²SCAN, with plane waves and PAW, in a fixed periodic cell of 144 sites, in which the faults lie 21 Å apart and the guest 10.1 Å from its images. The learned potential PET-MAD, which knows no charge, relaxed 15 starts, with the guest or its neighbours pushed off each site. r²SCAN relaxed every atom, from each ideal site, keeping each start's symmetry, with each atomic plane's centre held sideways. The plane waves faded out smoothly about a cutoff of 480 eV, with Gaussian smearing of 0.2 eV, and energies are taken to zero width. It was relaxed on 4×4×1 k-points, and its energy is on 6×6×2. The DFT code's search for lower electronic states ran on each final structure, on the coarser mesh, and included magnetic ones. PBEsol and RPBE repeated the main sites as single points on r²SCAN's structures, at 360 and 360 eV. The structures were scaled by 0.996 for PBEsol and 1.011 for RPBE, which brings the pure host to that functional's own volume. There is no spin–orbit coupling, and no vibration or temperature. Neighbours are listed out to 3.22 Å, or to 1.22 times the nearest one's distance if that is more.", "known_errors": "These segregation energies haven't been checked against measurements. Wider or longer cells, or denser k-meshes, moved the energies of ten substitutional solutes in nonmagnetic elemental metals by 0.005 eV (5%) on average, and at most by 0.02. Larger cells weren't tried in compounds. A search with three times the starts and no symmetry changed one of 13 cases drawn at random, none of them an interstitial, by over 0.01 eV. That was Ni in TiN, by 0.06, which can leave its site in several directions. A metal's expansion is an estimate, corrected by the finer mesh's stress and a guessed stiffness, and can differ by 0.05 Å from its relaxed structure's.", "doubts": ["Some of these results are doubtful; see the notes after them."], "segregation_energy_on_the_site_nearest_the_fault's_middle_eV": {"r2SCAN": -0.098, "PBEsol": -0.087, "RPBE": -0.103}, "agreement": "The methods agree on the sign. They span 0.016, or 17% of their mean size.", "lowest_site_near_the_fault": {"height_ang": -1.73, "segregation_energy_eV": {"r2SCAN": -0.22, "PBEsol": -0.231, "RPBE": -0.205}}, "sites": [{"height_ang": -0.83, "segregation_energy_eV": {"r2SCAN": -0.098, "PBEsol": -0.087, "RPBE": -0.103}, "r2SCAN": {"without_the_guest": {"neighbours_ang": "1 Ru at 2.570, 4 Ru at 2.678, 2 Ru at 2.704, 2 Ru at 2.724, 2 Ru at 2.911, 2 Ru at 3.152", "bader_charge_e": 0.0}, "neighbours_ang": "1 Ru at 2.555, 2 Ru at 2.638, 2 Ru at 2.660, 2 Ru at 2.670, 1 Ru at 2.682, 1 Ru at 2.700, 2 Ru at 2.910, 2 Ru at 3.210", "move_off_the_site_ang": 0.05, "bader_charge_e": 0.03, "segregation_on_the_coarser_mesh_eV": -0.089}}, {"height_ang": -1.73, "segregation_energy_eV": {"r2SCAN": -0.22, "PBEsol": -0.231, "RPBE": -0.205}, "r2SCAN": {"without_the_guest": {"neighbours_ang": "1 Ru at 2.570, 2 Ru at 2.589, 2 Ru at 2.639, 4 Ru at 2.678, 2 Ru at 2.704", "bader_charge_e": 0.0}, "neighbours_ang": "1 Ru at 2.545, 2 Ru at 2.575, 1 Ru at 2.631, 1 Ru at 2.638, 3 Ru at 2.668, 2 Ru at 2.680, 1 Ru at 2.688", "move_off_the_site_ang": 0.01, "bader_charge_e": 0.0, "segregation_on_the_coarser_mesh_eV": -0.224}}, {"height_ang": -3.2, "segregation_energy_eV": {"r2SCAN": -0.037}, "r2SCAN": {"without_the_guest": {"neighbours_ang": "2 Ru at 2.589, 4 Ru at 2.647, 2 Ru at 2.704, 4 Ru at 2.725", "bader_charge_e": 0.01}, "neighbours_ang": "2 Ru at 2.590, 4 Ru at 2.630, 2 Ru at 2.684, 2 Ru at 2.696, 2 Ru at 2.721", "move_off_the_site_ang": 0.04, "bader_charge_e": 0.02, "segregation_on_the_coarser_mesh_eV": -0.044}}, {"height_ang": -8.68, "segregation_energy_eV": {"r2SCAN": 0.042}, "r2SCAN": {"without_the_guest": {"neighbours_ang": "6 Ru at 2.642, 2 Ru at 2.696, 4 Ru at 2.704", "bader_charge_e": 0.0}, "neighbours_ang": "6 Ru at 2.633, 2 Ru at 2.688, 4 Ru at 2.694", "move_off_the_site_ang": 0.0, "bader_charge_e": 0.02, "segregation_on_the_coarser_mesh_eV": 0.046}}, {"height_ang": 10.25, "role": "the reference", "stands_at_eV": 0.0, "r2SCAN": {"without_the_guest": {"neighbours_ang": "6 Ru at 2.642, 6 Ru at 2.705", "bader_charge_e": 0.0}, "neighbours_ang": "4 Ru at 2.630, 2 Ru at 2.636, 4 Ru at 2.693, 2 Ru at 2.700", "move_off_the_site_ang": 0.0, "bader_charge_e": 0.01}}], "relaxation_volume_at_the_reference_from_the_cell's_pressure_r2SCAN_ang3": -2.4, "clean_fault_r2SCAN": {"energy_mJ_per_m2": 1213, "expansion_along_the_normal_ang": 0.19, "volume_for_each_site_ang3": 13.62}, "perfect_crystal_r2SCAN": {"space_group": "P6_3/mmc (194)", "unstrained_cell_to_which_the_indices_refer": {"a_ang": 2.704, "b_ang": 2.704, "c_ang": 4.263, "alpha": 90.0, "beta": 90.0, "gamma": 120.0}, "bulk_modulus_at_fixed_shape_and_sites_GPa": 338}, "structures_r2SCAN": {"about": "The atoms are those nearest the guest, in Å from it, with z along the fault's normal.", "cell_ang": [[5.409, -8.525, 0.0], [5.409, 8.525, 0.0], [0.27, 0.0, 21.272]], "at_a_height_of_-0.83_ang": ["Ni 0.000 0.000 0.000", "Ru 0.288 0.000 2.539", "Ru 1.329 2.121 -0.834", "Ru 1.329 -2.121 -0.834", "Ru -1.326 2.146 -0.842", "Ru -1.326 -2.146 -0.842", "Ru -2.669 0.000 0.046", "Ru -1.336 0.000 -2.311", "Ru 2.681 0.000 0.051", "Ru 1.355 0.000 -2.335", "Ru -1.080 2.113 1.685", "Ru -1.080 -2.113 1.685", "Ru 1.644 2.162 1.712", "Ru 1.644 -2.162 1.712", "Ru -2.435 0.000 2.599", "Ru 0.004 2.128 -3.121", "Ru 0.004 -2.128 -3.121", "Ru 2.977 0.000 2.597", "Ru 0.010 4.278 0.050", "Ru 0.010 -4.278 0.050", "Ru 0.278 2.132 4.057", "Ru 0.278 -2.132 4.057", "Ru -2.698 -2.131 -3.108", "Ru -2.698 2.131 -3.108", "Ru 2.711 2.131 -3.105", "Ru 2.711 -2.131 -3.105", "Ru -4.046 -2.136 -0.843", "Ru -4.046 2.136 -0.843", "Ru -4.048 0.000 -2.307", "Ru -3.789 -2.127 1.707"], "at_the_reference": ["Ni 0.000 0.000 0.000", "Ru -1.337 -2.132 0.764", "Ru -1.337 2.132 0.764", "Ru 1.336 -2.133 0.764", "Ru 1.336 2.133 0.764", "Ru 0.000 -2.134 -1.547", "Ru 0.000 2.134 -1.547", "Ru 1.348 0.000 2.330", "Ru 2.693 0.000 0.001", "Ru -1.349 0.000 2.331", "Ru -2.694 0.000 0.001", "Ru 1.348 0.000 -2.338", "Ru -1.349 0.000 -2.338", "Ru 0.000 -2.127 3.118", "Ru 0.000 2.127 3.118", "Ru 2.704 -2.133 -1.565", "Ru 2.704 2.133 -1.565", "Ru -2.704 -2.133 -1.565", "Ru -2.704 2.133 -1.565", "Ru 0.000 4.264 0.000", "Ru 0.000 -4.264 0.000", "Ru 1.350 -2.131 -3.900", "Ru 1.350 2.131 -3.900", "Ru -1.351 -2.131 -3.900", "Ru -1.351 2.131 -3.900", "Ru 2.706 -2.131 3.118", "Ru 2.706 2.131 3.118", "Ru -2.706 -2.131 3.118", "Ru -2.706 2.131 3.118", "Ru 4.058 -2.130 0.773"]}, "notes_on_the_results": {"doubts": ["The two farthest sites differ by 0.042 eV, or 19% of the largest energy near the fault, so the reference is that uncertain."]}, "run_times": ["r²SCAN relaxation of the perfect crystal, in the DFT code (2 atoms): 19 s on 8 vCPUs (AMD EPYC).", "r²SCAN single points of the perfect crystal, in the DFT code (18 atoms): 277 s on 8 vCPUs (AMD EPYC).", "r²SCAN relaxations and single points along a slip, in the DFT code (18 atoms): 1,127 s on 16 vCPUs (AMD EPYC).", "a search of a guest's sites and forms on the learned potential PET-MAD (144 atoms): 41 s on 16 vCPUs (Intel Xeon).", "r²SCAN runs of the wide cell without a guest, in the DFT code, 2 runs (144 atoms): 238 to 1,258 s each on 16 vCPUs (AMD EPYC, Intel Xeon).", "r²SCAN relaxation and single point of a guest at one site, in the DFT code, 5 runs (144 atoms): 2,960 to 4,742 s each on 16 vCPUs (AMD EPYC, Intel Xeon).", "PBEsol search for the perfect crystal's volume, in the DFT code (2 atoms): 7 s on 8 vCPUs (AMD EPYC).", "PBEsol single points on r²SCAN's structures, in the DFT code, 3 runs (144 atoms): 782 to 1,065 s each on 16 vCPUs (AMD EPYC, Intel Xeon).", "RPBE search for the perfect crystal's volume, in the DFT code (2 atoms): 9 s on 8 vCPUs (AMD EPYC).", "RPBE single points on r²SCAN's structures, in the DFT code, 3 runs (144 atoms): 910 to 1,521 s each on 16 vCPUs (AMD EPYC, Intel Xeon)."]}